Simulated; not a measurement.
{"formula": "Tc2O3F2", "space_group": "P-1", "property": "Bader charges", "method": {"name": "r²SCAN, with Bader's analysis of the density", "program": "our DFT code", "known_error": "In our tests on over 100 crystals, our DFT code's and VASP's mean charges of an element differed by 0.01 e in the median, and by about 0.3 e at most, in perchlorates, where our DFT code's match a calculation with all the electrons."}, "notes": ["Sites are numbered by element in the order of the structure's list, and are given only where an element's atoms differ by 0.05 e or more.", "A Bader charge is not an oxidation state: in a salt it's usually smaller, and in an alloy it also counts how the atoms share the space.", "Our own script averages the atoms' charges, and gives any maximum of the density on a bond between two like atoms of a non-metal or metalloid to those atoms.", "The remaining notes are on the crystal's structure and ground state.", "A non-collinear magnetic order, of which none was calculated, may be lower.", "r²SCAN can choose the wrong magnetic order, or give one to a crystal that really has none."], "caution": "The crystal's structure or ground state is in some doubt; see the notes after the results.", "values": {"mean_charges_e": {"Tc": 2.17, "O": -0.99, "F": -0.68}, "charges_of_unlike_sites_e": {"Tc1": 2.13, "Tc2": 2.21, "O1": -0.9, "O2": -1.01, "O3": -1.07}, "mean_basin_volumes_Å3": {"Tc": 10.5, "O": 11.8, "F": 12.6}}, "structure": {"cell": {"a": 4.903, "b": 5.47, "c": 6.702, "alpha": 103.04, "beta": 110.28, "gamma": 91.47}, "sites": [["Tc", "2i", 0.0804, 0.1764, 0.1799], ["Tc", "2i", 0.3925, 0.2896, 0.7944], ["O", "2i", 0.1672, -0.0172, 0.7225], ["O", "2i", 0.2359, 0.8565, 0.1102], ["O", "2i", 0.3721, 0.3633, 0.0866], ["F", "2i", 0.028, 0.4763, 0.7052], ["F", "2i", 0.3994, 0.2519, 0.4837]], "relaxed_in": "r²SCAN", "starting_structure": "a guess, made by putting other elements into another crystal's structure, and relaxing or resizing it with learned potentials"}, "ground_state": {"method": "r²SCAN", "program": "our DFT code", "energy_above_hull_meV_per_atom": 19, "magnetic_order": "antiferromagnetic"}, "notes_on_the_results": {"notes": ["The remaining notes are on the crystal's structure and ground state.", "Without a U, the gap in r²SCAN of a compound with moments on an open d shell can be several times too narrow."]}, "run_times": {"this_property": ["Our DFT code, r²SCAN single point with Bader charges (28 atoms, 140 k-points, spin-polarised): 45 s on 16 vCPUs (AMD EPYC)."]}}